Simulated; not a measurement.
{"formula": "Y2MnC2", "space_group": "Pnma", "property": "magnetic ground state among collinear orders", "method": {"name": "r²SCAN", "program": "dft", "known_error": "On metals of V to Ni other than oxides and halides in our tests, it told rightly whether a magnet has a net moment or is an antiferromagnet in 82 of 96, made strong magnets' net moments 14% too large on average, and gave moments to 13 of 22 that have no magnetic order. Its competing phases and elements may have used any of our builds. Put on one zero, their energies agreed within 0.13 meV per atom in nine of ten, but about one magnetic run in fifty ended in another state."}, "notes": ["The moments are spins alone, and a site's is that within a sphere whose radius is about 0.4 of its atom's shortest bond.", "A label such as C1 counts that element's sites, in the structure's order.", "Plain r²SCAN's moments in the antiferromagnetic metals that we tested were about right where the measured ones are large, but 1 to 2 μB too high where those are about 2 μB or less. Plain r²SCAN also gives moments, small or large, to many metals that have no magnetic order."], "values": {"magnetic_order": "antiferromagnetic", "kind_of_order_is_decided_in_this_method": true, "net_moment_μB_per_formula_unit": 0.0, "site_moments_μB": {"Mn": [1.11, -1.11], "C1": [0.08, -0.08]}}, "structure": {"cell": {"a": 6.333, "b": 5.039, "c": 9.783}, "sites": [["Y", "4c", 0.0299, 0.25, 0.217], ["Y", "4c", 0.1844, 0.25, 0.5559], ["Mn", "4c", 0.2293, 0.25, 0.8561], ["C", "4c", 0.3044, 0.25, 0.033], ["C", "4c", 0.4638, 0.25, 0.7399]], "relaxed_in": "r²SCAN", "starting_structure": "a guess, made by putting other elements into another crystal's structure, and relaxing or resizing it with learned potentials"}, "ground_state": {"method": "r²SCAN", "program": "dft", "energy_above_hull_meV_per_atom": 24}, "notes_on_the_results": {"notes": ["Spins are opposed in all of the Mn–Mn pairs at 3.79 Å and in all at 4.77 Å. The spins form alternating (100) layers, 3.2 Å apart.", "This is the lowest state found from eight collinear starts. With the two compared states relaxed and with the full k-points, this state lies 31 meV per Mn below the state without moments."]}}